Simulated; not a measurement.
{"series": "Interstitial B at the dislocations of Ta", "what_changes": "the dislocation", "about": "These values are gathered from the members' own records, and the series may have further members that aren't given here. A pair of members is compared in the methods that have both. The methods disagree on it if two put it in opposite orders, each by more than any stated margin, and it's otherwise too close to tell if one is within that margin. Signs are counted likewise. A percentage is null where the mean size is within the margin. Agreement between methods doesn't show that they're right.", "quantities": [{"quantity": "the binding energy at the best place found, in eV (positive for attraction)", "methods_and_checks": ["Plane-wave PAW DFT, on periodic arrays of dislocations 1 to 4 nm apart. PBEsol relaxed the structures, or RPBE those of Fe, Co and Ni, and the other methods are single points. This kind of calculation narrowly missed its check against measurements. r²SCAN gave 9 of 13 bindings within a factor of 1.5 (median error 18%), while H in Al, N in Fe, O in Ta and Ag in Al were 36 to 70% too weak. Differences between like cases had 13 of 16 signs right, but a median error of 53%, where 50% was allowed. That covers only the hosts Al, Fe, Ni, Cu, Ag, Ta and W."], "members": [{"member": "1/2⟨111⟩ 71° mixed dislocation", "PBEsol": 1.05, "r²SCAN": 0.98, "RPBE": 0.89}, {"member": "1/2⟨111⟩ edge dislocation", "PBEsol": 1.02, "r²SCAN": 0.91, "RPBE": 0.82}, {"member": "1/2⟨111⟩ screw dislocation", "PBEsol": 0.69, "r²SCAN": 0.68, "RPBE": 0.65}, {"member": "⟨100⟩ edge dislocation", "PBEsol": 2.26, "r²SCAN": 2.21, "RPBE": 2.02}], "agreement": {"margin": 0.03, "all methods": {"on_each_member's_sign": {"agree": 4, "disagree": 0}, "on_each_pair's_order": {"agree": 5, "disagree": 0, "too_close_to_tell": 1}}, "r²SCAN against PBEsol": {"on_each_member's_sign": {"agree": 4, "disagree": 0}, "on_each_pair's_order": {"agree": 5, "disagree": 0, "too_close_to_tell": 1}, "mean_difference": -0.06, "mean_absolute_difference_as_percent_of_the_mean_size": 4.8, "mean_absolute_difference_in_changes_between_members_as_percent_of_their_mean_size": 6.8}, "RPBE against PBEsol": {"on_each_member's_sign": {"agree": 4, "disagree": 0}, "on_each_pair's_order": {"agree": 5, "disagree": 0, "too_close_to_tell": 1}, "mean_difference": -0.16, "mean_absolute_difference_as_percent_of_the_mean_size": 12.7, "mean_absolute_difference_in_changes_between_members_as_percent_of_their_mean_size": 13.5}}}]}